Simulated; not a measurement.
{"property": "how strain changes a point defect's energies", "host": "bixbyite In2O3", "formula": "In2O3", "defect": "C on a site of O paired with Mo on a site of In", "symbol": "C_O–Mo_In", "method": "Plane-wave PAW DFT, in a supercell of 160 sites with one k-point away from Γ, Gaussian smearing of 0.01 eV and no symmetry, at 0 K and without vibrations, dispersion or spin–orbit coupling. Each charge starts from its own lowest site, structure and spin, which a search of many sites, rebonded shapes and random moves had found in r²SCAN and HSE06, without strain and with an older build. HSE06 relaxed the atoms to 0.005 eV/Å without strain, and to 0.01 at each strain of the series. DD-r²SCAN and r²SCAN each moved the atoms again, without strain. Each method has its own lattice and elastic constants, and its cutoff's middle is 510 eV in HSE06, 570 eV in DD-r²SCAN and 570 eV in r²SCAN. DD-r²SCAN is a dielectric-dependent global hybrid on r²SCAN, whose 23.2% of exact exchange is the inverse of r²SCAN's optical permittivity. Each relaxed cell was searched for lower electronic states. A strained one starts from the unstrained structure and magnetic order, so another form may come lower under strain. Dipoles come from the stress less the perfect supercell's, averaged over the defect's own symmetry. Charged formation energies have Kumagai and Oba's correction, with r²SCAN's static permittivity and its slope in the strain. Their dipoles take the band edge's own slope, in place of the program's estimated offset.", "known_error": "Against measurements, and as a share of their mean size, HSE06 missed the volumes of 12 dopants in Si, Ge, GaAs and diamond by 20% on average, the pressure shifts of 16 levels in Si, Ge, GaAs and InP by 19%, and the traceless dipoles of 6 defects in Si and diamond by 26%, with every clear sign right. Most of those levels' shifts are largely the band's own. No other host was checked, and so no oxide or nitride.", "definitions": "Strain and stress are positive in tension. The conventional cell's a lies along x and its b in the plane of x and y, and tensors are listed as xx, yy, zz, yz, xz and xy. The elastic dipole is minus the formation energy's slope in the strain, with the atoms' chemical potentials fixed. The relaxation volume is that energy's slope in the pressure, where 1 Å³ is 6.24 meV/GPa. It's the crystal's change of volume at a fixed number of sites. An atom's listed neighbours are only its nearest, and may leave out bonds that are over about a tenth longer. A charged defect's values depend on where its electrons go, and have the Fermi level tied to the valence band's top unless they name the conduction band. Where a strain splits either edge, dipoles and slopes take its mean, while the series takes the highest valence state and the lowest conduction one. Under biaxial strain the crystal is a film on the named plane with a free face, and under uniaxial stress a bar along the named direction with free sides, both by linear elasticity. Slopes are for the printed orientation under each equivalent plane or direction. The series takes at each sign the one that lowers the energy most, as if the defect could turn. Each charge is oriented and turned by itself, so the difference of two charges' printed slopes needn't be a level's. The values hold only for the printed form and its copies under the host's symmetry. Any form on an unlike site or along an unlike bond wasn't strained, though it can lie close in energy and have slopes of the other sign.", "notes": ["By the search it can also take the charge +6 and +8, at which it wasn't strained.", "In HSE06 the correction for the charge's images gives +3 Å³ of the relaxation volume of the charge +3, which is less sure for that."], "host_crystal": {"space_group": "Ia-3", "a_b_c_Å": {"HSE06": [10.139, 10.139, 10.139], "DD-r²SCAN": [10.079, 10.079, 10.079], "r²SCAN": [10.157, 10.157, 10.157]}, "volume_per_atom_Å3": {"HSE06": 13.03, "DD-r²SCAN": 12.8, "r²SCAN": 13.1}, "bulk_modulus_GPa": {"HSE06": 171, "DD-r²SCAN": 186, "r²SCAN": 169}, "elastic_constants_in_HSE06_GPa": {"C11": 260, "C12": 127, "C44": 67}, "band_gap_eV": {"HSE06": 2.64, "DD-r²SCAN": 3.67, "r²SCAN": 1.67}, "gap_under_pressure_meV_per_GPa": {"HSE06": 37.1, "DD-r²SCAN": 35.6, "r²SCAN": 33.7}, "dipole_to_add_per_unit_charge_for_the_conduction_band_in_HSE06_eV": [6.3, 6.3, 6.3, 0.0, 0.0, 0.0]}, "states": [{"charge": 3, "net_spin_μB": 0, "structure_in_HSE06": {"point_group_within_0.1_Å": "1", "in_words": "One Mo has 1 C at 1.79 Å and 5 O at 2.03 to 2.14 Å, and lies 0.16 Å from a site of In, which in the perfect crystal has 6 neighbours at a mean 2.18 Å. One C lies between the sites, with 1 O at 1.30 Å and 1 Mo at 1.79 Å. A site of O, which in the perfect crystal has 4 neighbours at a mean 2.18 Å, is empty, with 1 Mo at 2.06 Å and 3 In at 2.30 to 2.46 Å from its middle. The host's other largest moves are O by 0.92 Å and In by 0.40 Å.", "nearest_atoms_Å": ["C -0.15 0.62 0.30", "Mo 0.72 -0.94 0.34", "O -0.43 1.78 0.82", "O -0.10 -2.20 -1.03", "O -0.55 -1.95 1.62", "O 1.74 0.14 1.77", "O 2.15 -0.20 -0.99", "O 2.05 -2.38 1.21", "In -1.79 -1.16 -1.90", "In 0.89 1.13 -2.29", "In -2.51 1.47 0.35"]}, "Bader_charges_and_volumes_in_HSE06": "Mo +2.25 e and 10.7 Å³; C +0.06 e and 11.0 Å³; the perfect host's In +1.97 e and 12.1 Å³; the perfect host's O -1.32 e and 13.6 Å³", "elastic_dipole_eV": {"HSE06": [9.4, 2.8, 4.4, -0.9, -2.3, -1.8], "DD-r²SCAN": [9.6, 2.5, 4.4, -0.9, -2.2, -1.7], "r²SCAN": [9.1, 2.1, 4.0, -0.6, -1.8, -1.0]}, "relaxation_volume_Å3": {"HSE06": 5.2, "DD-r²SCAN": 4.8, "r²SCAN": 4.8}, "relaxation_volume_with_the_Fermi_level_at_the_conduction_band_Å3": {"HSE06": 23.0, "DD-r²SCAN": 21.8, "r²SCAN": 21.0}, "slopes_of_the_formation_energy": {"meV_per_%_of_biaxial_strain": {"(0 0 1)": {"HSE06": -78, "DD-r²SCAN": -77, "r²SCAN": -72}, "(0 1 0)": {"HSE06": -111, "DD-r²SCAN": -115, "r²SCAN": -111}, "(1 0 0)": {"HSE06": 19, "DD-r²SCAN": 28, "r²SCAN": 30}}, "meV_per_%_of_strain_under_uniaxial_stress": {"[1 1 0]": {"HSE06": -3, "DD-r²SCAN": -5, "r²SCAN": -11}, "[1 -1 0]": {"HSE06": -50, "DD-r²SCAN": -48, "r²SCAN": -38}, "[1 0 -1]": {"HSE06": -68, "DD-r²SCAN": -68, "r²SCAN": -62}, "[1 0 1]": {"HSE06": -7, "DD-r²SCAN": -11, "r²SCAN": -14}, "[0 1 -1]": {"HSE06": -5, "DD-r²SCAN": -2, "r²SCAN": 2}, "[0 1 1]": {"HSE06": 18, "DD-r²SCAN": 22, "r²SCAN": 19}}}}, {"charge": 1, "net_spin_μB": 0, "structure_in_HSE06": {"point_group_within_0.1_Å": "1", "in_words": "One Mo has 1 C at 1.75 Å, 3 O at 1.94 to 1.97 Å and 1 O at 2.23 Å, and lies 0.16 Å from a site of In, which in the perfect crystal has 6 neighbours at a mean 2.19 Å. One C has 1 Mo at 1.75 Å and 2 In at 2.31 to 2.32 Å, and lies 0.26 Å from a site of O, which in the perfect crystal has 4 neighbours at a mean 2.18 Å. The host's other largest moves are O by 0.31 Å and O by 0.30 Å.", "nearest_atoms_Å": ["C -0.42 -0.39 0.67", "Mo 0.42 0.39 -0.67", "O -0.89 1.63 -1.39", "O 1.57 1.38 0.58", "O 1.85 -0.77 -1.38", "O -0.69 -0.94 -2.07", "In 0.17 -2.10 2.11", "In -2.04 0.45 2.09"]}, "Bader_charges_and_volumes_in_HSE06": "Mo +2.34 e and 10.6 Å³; C -1.17 e and 14.8 Å³", "elastic_dipole_eV": {"HSE06": [-1.8, -2.0, -2.2, -0.1, 0.1, 1.9], "DD-r²SCAN": [-1.6, -1.8, -1.9, -0.3, 0.1, 1.8], "r²SCAN": [-1.2, -1.7, -1.7, -0.3, 0.1, 1.8]}, "relaxation_volume_Å3": {"HSE06": -1.9, "DD-r²SCAN": -1.5, "r²SCAN": -1.5}, "relaxation_volume_with_the_Fermi_level_at_the_conduction_band_Å3": {"HSE06": 4.1, "DD-r²SCAN": 4.2, "r²SCAN": 3.9}, "slopes_of_the_formation_energy": {"meV_per_%_of_biaxial_strain": {"(0 0 1)": {"HSE06": 17, "DD-r²SCAN": 14, "r²SCAN": 13}, "(0 1 0)": {"HSE06": 19, "DD-r²SCAN": 17, "r²SCAN": 12}, "(1 0 0)": {"HSE06": 25, "DD-r²SCAN": 22, "r²SCAN": 21}}, "meV_per_%_of_strain_under_uniaxial_stress": {"[1 1 0]": {"HSE06": -19, "DD-r²SCAN": -19, "r²SCAN": -19}, "[1 -1 0]": {"HSE06": 30, "DD-r²SCAN": 29, "r²SCAN": 28}, "[1 0 -1]": {"HSE06": 8, "DD-r²SCAN": 6, "r²SCAN": 5}, "[1 0 1]": {"HSE06": 5, "DD-r²SCAN": 5, "r²SCAN": 3}, "[0 1 -1]": {"HSE06": 6, "DD-r²SCAN": 4, "r²SCAN": 3}, "[0 1 1]": {"HSE06": 10, "DD-r²SCAN": 11, "r²SCAN": 11}}}}], "levels": [{"transition": "(+3/+1)", "notes": ["These charges' lowest forms are different centres, on unlike sites, along unlike axes or with their parts exchanged. So this level and its shifts hold only if the defect can move from one to the other."], "above_the_valence_band_eV": {"HSE06": 1.87, "DD-r²SCAN": 2.22, "r²SCAN": 1.01}, "growth_of_its_distance_from_the_valence_band_meV_per_GPa": {"HSE06": -22, "DD-r²SCAN": -20, "r²SCAN": -20}, "growth_of_its_distance_from_the_conduction_band_meV_per_GPa": {"HSE06": 59, "DD-r²SCAN": 55, "r²SCAN": 53}}], "agreement_of_the_methods": "Each of the defect's volumes and slopes has 3 methods. Of the 21 that aren't close to zero, they agree on every sign, and their range is a median 11% of the largest size. They agree on the order of the charges' volumes.", "series_in_HSE06": {"hydrostatic_pressure": {"volume_change_%": [-1.5, 0.0, 1.5], "pressure_GPa": [2.66, 0.0, -2.47], "band_gap_eV": [2.734, 2.637, 2.543], "charge_+3": {"change_in_formation_energy_meV": [80, 0, -91], "the_same_at_the_conduction_band_meV": [369, 0, -375], "mean_distance_from_Mo_to_its_1_nearest_C_Å": [1.792, 1.789, 1.786], "mean_distance_from_C_to_its_1_nearest_O_Å": [1.31, 1.305, 1.299]}, "charge_+1": {"change_in_formation_energy_meV": [-31, 0, 28], "the_same_at_the_conduction_band_meV": [66, 0, -67], "mean_distance_from_Mo_to_its_1_nearest_C_Å": [1.752, 1.755, 1.759], "mean_distance_from_C_to_its_1_nearest_Mo_Å": [1.752, 1.755, 1.759]}, "(+3/+1)_between_different_centres_above_the_valence_band_eV": [1.818, 1.873, 1.933]}, "biaxial_strain_on_(0 0 1)_unless_another_is_named": {"strain_%": [-2.0, -1.0, 0.0, 1.0, 2.0], "stress_GPa": [-5.54, -2.7, 0.0, 2.56, 4.99], "volume_change_per_unit_strain": 1.02, "band_gap_eV": [2.72, 2.685, 2.637, 2.558, 2.467], "rise_of_the_valence_top_beyond_its_mean_slope_meV": [38, 15, 0, 13, 33], "charge_+3": {"plane": ["(1 0 0)", "(1 0 0)", null, "(0 1 0)", "(0 1 0)"], "change_in_formation_energy_meV": [39, 20, 0, -76, -143], "the_same_at_the_conduction_band_meV": [286, 162, 0, -315, -654], "mean_distance_from_Mo_to_its_1_nearest_C_Å": [1.795, 1.792, 1.789, 1.787, 1.785], "mean_distance_from_C_to_its_1_nearest_O_Å": [1.314, 1.31, 1.305, 1.303, 1.301]}, "charge_+1": {"plane": ["(1 0 0)", "(1 0 0)", null, "(0 0 1)", "(0 0 1)"], "change_in_formation_energy_meV": [-23, -12, 0, 23, 40], "the_same_at_the_conduction_band_meV": [59, 35, 0, -57, -130], "mean_distance_from_Mo_to_its_1_nearest_C_Å": [1.749, 1.752, 1.755, 1.755, 1.756], "mean_distance_from_C_to_its_1_nearest_Mo_Å": [1.749, 1.752, 1.755, 1.755, 1.756]}, "(+3/+1)_between_different_centres_above_the_valence_band_eV": [1.842, 1.857, 1.873, 1.923, 1.965]}, "uniaxial_stress_along_[1 1 0]_unless_another_is_named": {"strain_%": [-1.0, 0.0, 1.0], "stress_GPa": [-1.81, 0.0, 1.74], "volume_change_per_unit_strain": 0.35, "band_gap_eV": [2.654, 2.637, 2.612], "rise_of_the_valence_top_beyond_its_mean_slope_meV": [5, 0, 3], "charge_+3": {"direction": ["[0 1 1]", null, "[1 0 -1]"], "change_in_formation_energy_meV": [-4, 0, -61], "the_same_at_the_conduction_band_meV": [45, 0, -137], "mean_distance_from_Mo_to_its_1_nearest_C_Å": [1.789, 1.789, 1.788], "mean_distance_from_C_to_its_1_nearest_O_Å": [1.306, 1.305, 1.304]}, "charge_+1": {"direction": ["[1 -1 0]", null, "[1 1 0]"], "change_in_formation_energy_meV": [-26, 0, -19], "the_same_at_the_conduction_band_meV": [-9, 0, -44], "mean_distance_from_Mo_to_its_1_nearest_C_Å": [1.755, 1.755, 1.755], "mean_distance_from_C_to_its_1_nearest_Mo_Å": [1.755, 1.755, 1.755]}, "(+3/+1)_between_different_centres_above_the_valence_band_eV": [1.862, 1.873, 1.894]}}, "run_times": ["HSE06 relaxation and search for lower states of the perfect supercell, in the DFT code (160 atoms): 33 s on one H200.", "HSE06 relaxation and search for lower states, in the DFT code, 2 runs (160 atoms): 45 to 57 s each on one H100.", "HSE06 relaxations and searches for lower states under strain of the perfect supercell, in the DFT code (160 atoms): 53 s on one H100.", "HSE06 relaxations and searches for lower states under strain of the perfect supercell, in the DFT code, 7 runs (160 atoms): 56 to 116 s each on one H200.", "HSE06 relaxations and searches for lower states under strain, in the DFT code, 2 runs (160 atoms): 322 to 392 s each on one H100.", "DD-r²SCAN relaxation and search for lower states of the perfect supercell, in the DFT code (160 atoms): 50 s on one H100.", "DD-r²SCAN relaxation and search for lower states, in the DFT code, 2 runs (160 atoms): 70 to 82 s each on one H100.", "r²SCAN relaxation and search for lower states of the perfect supercell, in the DFT code (160 atoms): 91 s on 16 vCPUs (AMD EPYC).", "r²SCAN relaxation and search for lower states, in the DFT code, 2 runs (160 atoms): 466 to 552 s each on 16 vCPUs (AMD EPYC 9755)."]}